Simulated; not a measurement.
{"series": "Diffusion of S in place of Si, with one Si vacancy, along grain boundaries of CoSi (B20)", "what_changes": "the boundary", "about": "These values are gathered from the members' own records, and the series may have further members that aren't given here. A pair of members is compared in the methods that have both. The methods disagree on it if two put it in opposite orders, each by more than any stated margin, and it's otherwise too close to tell if one is within that margin. Signs are counted likewise. A percentage is null where the mean size is within the margin. Agreement between methods doesn't show that they're right.", "quantities": [{"quantity": "migration barrier in the easiest direction, in eV", "methods_and_checks": ["Each migration barrier counts from the lowest state in its own cell, so a boundary that binds the mover can have a higher one than the crystal and still carry more. A migration barrier leaves out the cost of forming the defect. Antisites weren't sought beside a guest, while one of the host's own defects stands for any small group that was found with that atom less or more. Too few measurements could be compared to pass or fail our migration barriers in conducting compounds. The mean error of r²SCAN was 1.56 eV for 3 loosely measured activation energies of guests in films of TiN (205% of their size, with all of ours too high). Such measurements disagree widely, and a film may have open gaps between its grains."], "members": [{"member": "Σ5 (210) twin boundary"}, {"member": "Σ3 (112) twin boundary"}, {"member": "Σ3 (111) twin boundary"}]}, {"quantity": "segregation energy of the lowest state, in eV (negative where it's bound)", "methods_and_checks": ["Each migration barrier counts from the lowest state in its own cell, so a boundary that binds the mover can have a higher one than the crystal and still carry more. A migration barrier leaves out the cost of forming the defect. Antisites weren't sought beside a guest, while one of the host's own defects stands for any small group that was found with that atom less or more. Too few measurements could be compared to pass or fail our migration barriers in conducting compounds. The mean error of r²SCAN was 1.56 eV for 3 loosely measured activation energies of guests in films of TiN (205% of their size, with all of ours too high). Such measurements disagree widely, and a film may have open gaps between its grains. "], "members": [{"member": "Σ5 (210) twin boundary"}, {"member": "Σ3 (112) twin boundary"}, {"member": "Σ3 (111) twin boundary"}]}, {"quantity": "migration barrier in the easiest direction less the perfect crystal's, in eV", "methods_and_checks": ["Each migration barrier counts from the lowest state in its own cell, so a boundary that binds the mover can have a higher one than the crystal and still carry more. A migration barrier leaves out the cost of forming the defect. Antisites weren't sought beside a guest, while one of the host's own defects stands for any small group that was found with that atom less or more. Too few measurements could be compared to pass or fail our migration barriers in conducting compounds. The mean error of r²SCAN was 1.56 eV for 3 loosely measured activation energies of guests in films of TiN (205% of their size, with all of ours too high). Such measurements disagree widely, and a film may have open gaps between its grains."], "members": [{"member": "Σ5 (210) twin boundary"}, {"member": "Σ3 (112) twin boundary"}, {"member": "Σ3 (111) twin boundary"}]}, {"quantity": "activation energy of that mover's dilute flux in the easiest direction less the perfect crystal's, in eV (with the segregation energy counted)", "methods_and_checks": ["Each migration barrier counts from the lowest state in its own cell, so a boundary that binds the mover can have a higher one than the crystal and still carry more. A migration barrier leaves out the cost of forming the defect. Antisites weren't sought beside a guest, while one of the host's own defects stands for any small group that was found with that atom less or more. Too few measurements could be compared to pass or fail our migration barriers in conducting compounds. The mean error of r²SCAN was 1.56 eV for 3 loosely measured activation energies of guests in films of TiN (205% of their size, with all of ours too high). Such measurements disagree widely, and a film may have open gaps between its grains. "], "members": [{"member": "Σ5 (210) twin boundary"}, {"member": "Σ3 (112) twin boundary"}, {"member": "Σ3 (111) twin boundary"}]}]}